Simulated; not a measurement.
{"reaction": "MoCl5 + N2H4 → Mo(NH2NH)Cl4 + HCl", "what": "Protolysis in the gas: the NH2NH of N2H4 takes the place of Cl on Mo, and that leaves with its H.", "about": "One reaction of two uncharged molecules in the gas. The first is a precursor for atomic layer or chemical vapour deposition, a fragment of one or the product of its earlier exchanges, and the other a co-reactant, etchant, by-product or radical that it may meet. Such reactions run where doses overlap, and are only analogues of those on a surface. The reaction was listed by rule, so the same pair may react faster in another way, and its molecules may never have been made. Each is taken as a monomer, though some, such as BH3 and many of Al's, dimerise. Formulas show which atoms are joined, and no multiple bonds.", "method": {"program": "PySCF 2.15.1, in Gaussian basis sets with density fitting. Elements beyond Kr have scalar-relativistic core potentials, and lighter ones no relativity.", "search": "The learned potential OrbMol-v2 searched each molecule's shapes, conformers and spins. It sought the path from random guesses with the bonds half made, and by drawing the free molecules together, and followed each saddle down on both sides. Isomers of one complex are taken to interconvert freely.", "structures": "The lowest few forms of each molecule and the lowest path's saddles were relaxed in ωB97X-D3(BJ), in def2-TZVP with def2-SVP on C and H. So were that path's intermediates, and the reactants' complex and the deepest one where the potential binds them by over 34 kJ/mol, in one whole spin. That functional also gave the harmonic vibrations (by finite differences), the dipoles, the Mayer bond orders and the Hirshfeld charges, whose free atoms are spherical, spin-restricted Hartree–Fock ones.", "energies": "Single points on those structures in def2-TZVPD, with no counterpoise correction. ωB97M-V is the main method, and each molecule has the spin that is lowest in it. Open shells are unrestricted, and so is a singlet saddle, pair's complex or molecule with a partly filled d shell, where ωB97X-D3(BJ) finds that lower. Those states were tested for stability only in that functional, from which the others start. The d⁰ molecules of Cr, Ru and Os were tested too, unless a doubt says otherwise, but are taken as open shells only where all four functionals prefer that by 8 kJ/mol or more, since exact exchange favours it. Other singlet molecules are restricted and untested. r²SCAN has no exact exchange, and usually puts barriers too low. Spin–orbit coupling is left out, but for the levels of free O, OH and halogen atoms, which are from separate first-order PBE0 runs in our DFT code.", "CCSD(T)": "On restricted Hartree–Fock orbitals with a frozen core, in def2-TZVPP, plus MP2's change on going to def2-QZVPP. It isn't extrapolated to a complete basis. Transition metals' outer s and p shells, and the d shells of Ga to Br and In to I, are correlated in these valence bases with no counterpoise correction, which overbinds their saddles and complexes (by up to 26 kJ/mol, or 39%, in a few tests in MP2).", "thermal_terms": "Ideal gases at 1 bar, of rigid rotors with unscaled harmonic vibrations, each in one conformer. The entropy of modes under about 100 cm⁻¹ is damped by Grimme's formula. All the methods share these terms.", "rates": "Transition-state theory from the free reactants over each saddle, with Eckart's tunnelling. That is in series with their meeting, as hard spheres 5 Å across, and with the products' parting, by detailed balance with such a meeting (or for a single product, with its falling apart at kT/h). They're forward rates, in the limit of high pressure, with any complex in a steady state. An error of 10 kJ/mol changes one eightfold at 300 °C. The shared entropies' error can be tenfold too, and isn't in the spread."}, "known_errors": ["Against measurements on small molecules, ωB97M-V missed three of our five marks. Its reaction enthalpies are off by 7 kJ/mol on average (8%) in 27 cases with no transition metal, which passed, and by 20 (24%) in 14 with one, which missed. Its 16 rates of abstraction are off threefold on average, which passed. Its 12 other rates are off twentyfold, and their changes between like cases by 106%, which missed. The worst are its only two of transition metals: Ti(NMe2)4 with NH3 is ten million times too slow, for no known reason, and Fe(CO)4 with H2, which changes spin, 20,000 times too fast. Its 20 activation energies are off by 7 kJ/mol (42%), which missed. In that order CCSD(T), which lacks that Ti case, is off by 6%, 16%, elevenfold, eightfold and 21%. Four more cases have no calculated rate. Nearly all the rates are of silanes and germanes, and none is of Mo, W, Ru, Rh or Ir, nor of an exchange between centres, a silylation, an addition to an oxo or a transfer of O.", "In 47 random cases with a rate, most of them small, a separate search from other random starts gave one over ten times higher in 1 (2%), by 300,000 times, and over ten times lower in 2.", "DFT refines only the potential's lowest saddle for a stage, unless that fails. "], "molecules": {"MoCl5": {"spin": "doublet", "reacting_bonds": ["Mo–Cl 2.28 Å, order 1.13"], "charges_e": ["Mo +0.65"], "dipole_D": 1.23, "symmetry_number": 2}, "N2H4": {"spin": "singlet", "reacting_bonds": ["H–N 1.02 Å, order 0.99"], "dipole_D": 2.04, "symmetry_number": 2}, "Mo(NH2NH)Cl4": {"spin": "doublet", "reacting_bonds": ["Mo–N 1.97 Å, order 1.02; summed over that group's 2 donor atoms, 1.65"], "charges_e": ["Mo +0.67"], "dipole_D": 4.89, "symmetry_number": 1}, "HCl": {"spin": "singlet", "reacting_bonds": ["H–Cl 1.28 Å, order 0.99"], "dipole_D": 1.26, "symmetry_number": 1}}, "reaction_enthalpy_at_298_K_kJ_mol": {"ωB97M-V": -64.7, "PW6B95-D3(BJ)": -54.8, "PBE0-D3(BJ)": -56.1, "r²SCAN-D4": -54.8, "CCSD(T)": -63.2, "range": "9.9 kJ/mol, 17% of their mean size", "signs": "agree"}, "of_which_zero_point_kJ_mol": -9.1, "reaction_entropy_at_298_K_J_mol_K": -24.3, "ωB97M-V_reaction_free_energy_at_1_bar_kJ_mol": {"100 °C": -55.7, "200 °C": -53.7, "300 °C": -51.8, "400 °C": -50.1}, "paths": [{"whole_spin": "doublet", "tries": 304, "path": "The lowest found. A lower one may exist.", "stages": [{"saddle_between": "the reactants' complex and the products' complex, by descents in DFT", "imaginary_mode_cm-1": "1135i", "enthalpy_over_the_free_reactants_at_298_K_kJ_mol": {"ωB97M-V": -36.2, "PW6B95-D3(BJ)": -31.3, "PBE0-D3(BJ)": -38.4, "r²SCAN-D4": -44.4, "CCSD(T)": -38.4, "range": "13.1 kJ/mol, 35% of their mean size", "signs": "agree"}, "of_which_zero_point_kJ_mol": -6.4, "entropy_at_298_K_J_mol_K": -184.5, "parting": ["Mo–Cl 2.63 Å, order 0.56", "H–N 1.30 Å, order 0.34"], "forming": ["Mo–N 2.10 Å, order 0.74; summed over that group's 2 donor atoms, 1.29", "H–Cl 1.53 Å, order 0.55"], "charge_on_the_first_reactants_atoms_e": -0.35, "spin_on_them": 1.04, "structure_Å": "Mo 0.00 0.00 0.00; Cl 2.21 0.36 0.61; Cl -0.49 -1.65 1.42; Cl -0.66 1.53 1.60; Cl 0.33 -1.97 -1.71; Cl -2.02 0.20 -1.11; N 0.82 0.59 -1.84; H 1.83 0.54 -1.80; H 0.35 -0.55 -2.26; N 0.35 1.75 -1.26; H -0.47 2.15 -1.70; H 1.06 2.41 -0.97"}], "lowest_complexes_found": [{"what": "the reactants' complex", "enthalpy_over_the_free_reactants_at_298_K_kJ_mol": {"ωB97M-V": -119.3, "PW6B95-D3(BJ)": -116.6, "PBE0-D3(BJ)": -119.7, "r²SCAN-D4": -120.9, "range": "4.3 kJ/mol, 4% of their mean size", "signs": "agree"}, "entropy_at_298_K_J_mol_K": -160.4, "parting": ["Mo–Cl 2.29 Å, order 1.07", "H–N 1.02 Å, order 0.98"], "forming": ["Mo–N 2.30 Å, order 0.52; summed over that group's 2 donor atoms, 0.56", "H–Cl 2.54 Å, order 0.03"], "charge_on_the_first_reactants_atoms_e": -0.21, "spin_on_them": 1.0}]}], "rates": {"°C": [100, 200, 300, 400], "log10_rate_constant_cm3_per_molecule_and_s": {"ωB97M-V": [-11.0, -11.8, -12.3, -12.6], "PW6B95-D3(BJ)": [-11.7, -12.4, -12.8, -13.0], "PBE0-D3(BJ)": [-10.7, -11.6, -12.1, -12.5], "r²SCAN-D4": [-10.0, -10.9, -11.6, -12.0], "CCSD(T)": [-10.7, -11.6, -12.1, -12.5], "range": [1.7, 1.5, 1.2, 1.0]}, "ωB97M-V_log10_chance_per_collision": [-1.6, -2.5, -3.0, -3.4], "ωB97M-V_limited_at_300_°C_by": "a saddle", "ωB97M-V_tunnelling_factor_at_the_highest_saddle": [1.0, 1.0, 1.0, 1.0]}, "doubts": ["Some of these results are doubtful; see the notes after them."], "notes_on_the_results": {"doubts": ["Its highest saddle lies below the free reactants in electronic energy, where transition-state theory overstates the rate. No barrier was sought on the way into the complex before it."]}, "run_times": ["search over shapes, conformers and spins, with the learned potential OrbMol-v2, 4 runs (2 to 10 atoms): 10 to 50 s each on 4 vCPUs (AMD EPYC, Intel Xeon).", "ωB97X-D3(BJ) relaxations and vibrations, and single points in four functionals, in PySCF (6 atoms): 1,621 s on 16 vCPUs (AMD EPYC).", "ωB97X-D3(BJ) relaxations and vibrations, and single points in four functionals, in PySCF, 2 runs (2 to 6 atoms): 8 to 35 s each on 4 vCPUs (AMD EPYC).", "ωB97X-D3(BJ) relaxations and vibrations, and single points in four functionals, in PySCF (10 atoms): 2,859 s on 8 vCPUs (AMD EPYC).", "search for a reaction's path, with the learned potential OrbMol-v2, 2 runs (12 atoms): 221 to 641 s each on 16 vCPUs (AMD EPYC, Intel Xeon).", "ωB97X-D3(BJ) saddle search and vibrations, and single points in four functionals, in PySCF (12 atoms): 4,885 s on 16 vCPUs (Intel Xeon).", "ωB97X-D3(BJ) relaxation of a complex, its vibrations, and single points in four functionals, in PySCF (12 atoms): 2,763 s on 16 vCPUs (AMD EPYC).", "CCSD(T) in a triple-zeta basis, and MP2 in that and a quadruple-zeta one, in PySCF, 2 runs (10 to 12 atoms): 7,389 to 15,199 s each on 32 vCPUs (AMD EPYC, Intel Xeon).", "CCSD(T) in a triple-zeta basis, and MP2 in that and a quadruple-zeta one, in PySCF (6 atoms): 2,445 s on 16 vCPUs (AMD EPYC).", "CCSD(T) in a triple-zeta basis, and MP2 in that and a quadruple-zeta one, in PySCF, 2 runs (2 to 6 atoms): 4 to 22 s each on 4 vCPUs (AMD EPYC)."]}